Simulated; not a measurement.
{"formula": "RaGe6N8", "space_group": "Imm2", "property": "band gap", "method": {"name": "HSE06, without phonons or spin–orbit coupling, but for the values that name the coupling", "program": "dft", "known_error": "In our tests on crystals other than halides to which it gave 4 to 6 eV, HSE06 missed 14 measured band gaps by 0.4 eV on average, nearly always too narrow, and 28 edges of absorption by as much, either way."}, "notes": ["HSE06's band edges were sought on its k-mesh, at points where the ground state's bands lie at or near their edges, and where its own levels pointed to a narrower gap. So a place that symmetry doesn't fix is usually taken from those bands, and is only rough.", "The change that spin–orbit coupling makes to the gap is from HSE06 made self-consistent with it.", "Coordinates of k are in the reciprocal axes of the conventional cell.", "The remaining notes are on the crystal's structure and ground state.", "Nearly all the compounds of Ra from which the hull is built are copies of like elements' compounds, so a missing competing phase is likelier than usual."], "values": {"band_gap_eV": 4.22, "gap_type": "indirect", "valence_top_at": "zone-boundary point k = (0.5, 0.5, 0)", "conduction_bottom_at": "near k = (0, 1, 0.22)", "least_direct_gap_eV": 4.6, "least_direct_gap_at": "near k = (0, 1, 0.31)", "band_gap_with_spin_orbit_eV": 4.21, "least_direct_gap_with_spin_orbit_eV": 4.6}, "structure": {"cell": {"a": 8.365, "b": 9.813, "c": 5.121}, "sites": [["Ra", "2a", 0, 0, 0], ["Ge", "4d", 0, 0.3742, 0.4685], ["Ge", "8e", 0.2026, 0.3404, 0.9761], ["N", "4c", 0.2048, 0, 0.5495], ["N", "4d", 0, 0.3122, 0.127], ["N", "8e", 0.1833, 0.3037, 0.621]], "relaxed_in": "r²SCAN", "starting_structure": "a guess, made by putting other elements into another crystal's structure, with its cell estimated from like compounds, by learned potentials and a fit to DFT's volumes"}, "ground_state": {"method": "r²SCAN", "program": "dft", "energy_above_hull_meV_per_atom": 0, "band_gap_eV": 3.37, "band_gap_with_spin_orbit_eV": 3.37, "magnetic_order": "none"}, "run_times": {"this_property": ["HSE06 single point with band energies, 2 runs (15 atoms): 14 s (24 k-points, bands at 3 k-points) and 28 s (32 k-points, bands at 5 k-points) on 16 vCPUs (AMD EPYC).", "HSE06+SOC single point with band energies (15 atoms, 24 k-points, bands at 3 k-points): 9.2 min on 32 vCPUs (Intel Xeon).", "Together these used 5.1 vCPU-hours."]}}